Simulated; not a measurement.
{"series": "Pairs of Be on a site of Al with a defect on a site of As in zinc-blende AlAs, at the charge 0", "what_changes": "the partner", "about": "These values are gathered from the members' own records, and the series may have further members that aren't given here. A pair of members is compared in the methods that have both. The methods disagree on it if two put it in opposite orders, each by more than any stated margin, and it's otherwise too close to tell if one is within that margin. Signs are counted likewise. A percentage is null where the mean size is within the margin. Agreement between methods doesn't show that they're right.", "quantities": [{"quantity": "the relaxation volume, in Å³", "methods_and_checks": ["Plane-wave PAW DFT, from supercells' stresses, with each method on its own lattice. Against measurements, and as a share of their mean size, HSE06 missed the volumes of 12 dopants in Si, Ge, GaAs and diamond by 20% on average, the pressure shifts of 16 levels in Si, Ge, GaAs and InP by 19%, and the traceless dipoles of 6 defects in Si and diamond by 26%, with every clear sign right. Most of those levels' shifts are largely the band's own. No other host was checked, and so no oxide or nitride."], "members": [{"member": "O on a site of As", "HSE06": -30.0, "DD-r²SCAN": -29.5, "r²SCAN": -29.6}, {"member": "Te on a site of As", "HSE06": -0.9, "DD-r²SCAN": -0.1, "r²SCAN": -0.1}, {"member": "a vacancy of As", "HSE06": -22.3, "DD-r²SCAN": -21.2, "r²SCAN": -21.3}], "agreement": {"margin": 0.7, "all methods": {"on_each_member's_sign": {"agree": 2, "disagree": 0, "too_close_to_tell": 1}, "on_each_pair's_order": {"agree": 3, "disagree": 0}}, "DD-r²SCAN against HSE06": {"on_each_member's_sign": {"agree": 2, "disagree": 0, "too_close_to_tell": 1}, "on_each_pair's_order": {"agree": 3, "disagree": 0}, "mean_difference": 0.8, "mean_absolute_difference_as_percent_of_the_mean_size": 4.5, "mean_absolute_difference_in_changes_between_members_as_percent_of_their_mean_size": 2.1}, "r²SCAN against HSE06": {"on_each_member's_sign": {"agree": 2, "disagree": 0, "too_close_to_tell": 1}, "on_each_pair's_order": {"agree": 3, "disagree": 0}, "mean_difference": 0.733, "mean_absolute_difference_as_percent_of_the_mean_size": 4.1, "mean_absolute_difference_in_changes_between_members_as_percent_of_their_mean_size": 2.1}}}]}